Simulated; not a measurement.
{"formula": "Ti4AgN2", "space_group": "Cmcm", "property": "plasma frequency and Fermi velocity", "method": {"name": "r²SCAN", "program": "The DFT code and BoltzTraP2 26.3.1", "known_error": "In our tests on 28 metals, its plasma frequencies missed the measured ones by 13% in the median and were mostly too high, most of all in the magnets Fe and FeSn, at 1.7 and 2.6 times the measured."}, "notes": ["BoltzTraP2 interpolated the bands from 220 irreducible k-points. The sums over the Fermi surface are at 300 K, without spin–orbit coupling. The plasma frequency is Drude's, unscreened. All electrons are taken to have one mean free path λ, which isn't calculated. Correlations that make electrons heavier are left out."], "values": {"plasma_frequency_eV": 2.73, "rms_fermi_velocity_1e5_m_per_s": 2.91, "resistivity_times_mean_free_path_1e-16_ohm_m2": 20.3, "lowest_plasma_frequency_eV": 2.28, "highest_plasma_frequency_eV": 3.33, "resistivity_times_mean_free_path_along_best_axis_1e-16_ohm_m2": 14.4, "resistivity_times_mean_free_path_along_worst_axis_1e-16_ohm_m2": 26.9}, "structure": {"cell": {"a": 3.079, "b": 10.557, "c": 10.998}, "sites": [["Ti", "4a", 0, 0, 0], ["Ti", "4c", 0, 0.4099, 0.25], ["Ti", "8f", 0, 0.2538, 0.6006], ["Ag", "4c", 0, 0.1115, 0.25], ["N", "8f", 0, 0.3675, 0.0597]], "relaxed_in": "r²SCAN", "starting_structure": "a guess, made by putting other elements into a known structure and scaling its cell"}, "ground_state": {"method": "r²SCAN", "program": "dft", "energy_above_hull_meV_per_atom": 113, "magnetic_order": "none"}, "notes_on_the_results": {"notes": ["The plasma frequency is 3.33 eV along a, 2.46 along c and 2.28 along b, with a root mean square of 2.73. On their own k-mesh, these sums have 0.43 states per eV and atom at the Fermi level.", "The resistivity times λ is 14.4 × 10⁻¹⁶ Ω m² along a, 24.2 along c and 26.9 along b, with a harmonic mean of 20.3."]}, "run_times": {"this_property": ["r²SCAN single point with band energies, 3 runs (14 atoms, 324 k-points): from 11 s (bands at 96 k-points) to 28 s (bands at 320 k-points) on 16 vCPUs (AMD EPYC), summing to 55 s.", "BoltzTraP2, band interpolation and Boltzmann transport, 2 runs (14 atoms, 7 bands): 4 s (96 irreducible k-points) and 5 s (220 irreducible k-points) on 4 vCPUs (AMD EPYC).", "Together these used 15 vCPU-minutes."]}}